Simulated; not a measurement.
{"formula": "Ta2Fe6B", "space_group": "I4/mmm", "property": "altermagnetism and spin splitting", "method": {"name": "r²SCAN", "program": "dft", "known_error": "Its classing of a given order agreed with a second analysis for all 137 antiferromagnets in our tests, so it is as sure as the calculated order and structure."}, "notes": ["In the calculated order, spins are parallel out to 2.44 Å, and opposed in all of the Fe1–Fe2 pairs at 2.60 Å and in none of the Fe2–Fe2 pairs at 2.76 Å. An element's sites are numbered as they come in the structure. The real crystal's pattern can be another.", "The values leave out spin–orbit coupling.", "The remaining notes are on the crystal's structure and ground state.", "r²SCAN can give a metal moments that are too large, or that the real one lacks, and can choose the wrong order."], "caution": "The crystal's structure or ground state is in some doubt; see the notes after the results.", "structure": {"cell": {"a": 5.202, "c": 7.91}, "sites": [["Ta", "4d", 0, 0.5, 0.25], ["Fe", "4e", 0, 0, 0.2544], ["Fe", "8h", 0.2653, 0.2653, 0], ["B", "2a", 0, 0, 0]], "relaxed_in": "r²SCAN", "starting_structure": "a guess, made by putting other elements into a known structure and scaling its cell"}, "values": {"is_altermagnet": false, "largest_spin_moment_within_a_sphere_μB": 1.95, "best_other_order_less_best_altermagnet_meV_per_magnetic_atom": -10}, "ground_state": {"method": "r²SCAN", "program": "dft", "energy_above_hull_meV_per_atom": 304, "magnetic_order": "antiferromagnetic"}, "notes_on_the_results": {"notes": ["It isn't an altermagnet, since a translation takes one spin's atoms to the other's, which makes the two spins' bands the same at every k-point. Of the orders that were searched, the best altermagnet lies 10 meV per Fe higher. That compares the best order of each sort on the structure and k-points of the search's rougher runs, and so leaves out what each gains by relaxing.", "The remaining notes are on the crystal's structure and ground state.", "The crystal's relaxation began in space group Fm-3m with 9 atoms in the primitive cell, and didn't keep that symmetry.", "A non-collinear magnetic order, of which none was calculated, is likely to be lower."]}}